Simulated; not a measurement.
{"formula": "BaPtO3", "space_group": "P6_3cm", "property": "effective masses", "method": {"name": "r²SCAN without spin–orbit coupling or phonons, as the bare bands' conductivity masses, averaged over each edge's carriers at 300 K", "program": "The DFT code and BoltzTraP2 26.3.1"}, "notes": ["A carrier's mass is the harmonic mean over directions.", "The distance to the next band is the least at one k-point, among the states within 0.1 eV of the edge.", "Spin–orbit coupling on its heavy atoms can change the masses markedly.", "The remaining notes are on the crystal's structure and ground state.", "In our tests on compounds of Rh, Ir, Pd, Pt or Au with oxygen or a halogen, the gap in r²SCAN was typically 30 to 50% narrower than HSE06's, which may itself be too wide.", "With spin–orbit coupling a gap in r²SCAN is usually too narrow, so it needn't be nearer the real one than the gap without."], "caution": "Some of these results are doubtful; see the notes after them.", "structure": {"cell": {"a": 9.802, "c": 5.587}, "sites": [["Ba", "6c", 0.3342, 0, 0], ["Pt", "2a", 0, 0, 0.1217], ["Pt", "4b", "1/3", "2/3", 0.3719], ["O", "6c", 0.1513, 0, 0.3702], ["O", "12d", 0.1827, 0.5154, 0.6234]], "relaxed_in": "r²SCAN", "starting_structure": "a guess, made by putting other elements into another crystal's structure, and relaxing or resizing it with learned potentials"}, "values": {"electron_mass_mₑ": 2.3, "electron_masses_by_direction_mₑ": {"in the ab plane": 4.8, "along c": 1.1}, "electron_density_of_states_mass_mₑ": 6.9, "effective_density_of_conduction_states_at_300_K_per_cm3": 4.6e+20, "conduction_bottom_at": "L", "distance_to_the_next_conduction_band_eV": 0.0, "hole_mass_mₑ": 3.1, "hole_masses_by_direction_mₑ": {"in the ab plane": 10, "along c": 1.3}, "hole_density_of_states_mass_mₑ": 7.0, "effective_density_of_valence_states_at_300_K_per_cm3": 4.7e+20, "valence_top_at": "M", "distance_to_the_next_valence_band_eV": 0.0}, "ground_state": {"method": "r²SCAN", "program": "dft", "energy_above_hull_meV_per_atom": 0, "magnetic_order": "none"}, "notes_on_the_results": {"notes": ["Two bands meet at the conduction bottom, to within 5 meV.", "The remaining notes are on the crystal's structure and ground state.", "The ground state's band edges weren't searched for again with spin–orbit coupling, so its gap with that may be too wide."], "on_the_method": {"known_error": "We have no test on bands as narrow as its holes', whose masses depend strongly on the functional, and whose real carriers often hop as small polarons."}}, "run_times": {"this_property": ["r²SCAN single point with band energies, 6 runs (30 atoms, 36 k-points): from 19 s (bands at 25 k-points) to 95 s (bands at 320 k-points) on 16 vCPUs (AMD EPYC), summing to 5.9 min.", "r²SCAN single point with band energies (30 atoms, 36 k-points, bands at 1 k-point): 26 s on 4 vCPUs (AMD EPYC).", "BoltzTraP2, band interpolation and Boltzmann transport (30 atoms, 18 bands, 354 irreducible k-points): 17 s on 4 vCPUs (AMD EPYC).", "Together these used 97 vCPU-minutes."]}}